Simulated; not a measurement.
{"formula": "BaMnCm2S5", "space_group": "I4/mcm", "property": "Bader charges", "method": {"name": "r²SCAN, with Bader's analysis of the density", "program": "our DFT code", "known_error": "In our tests on over 100 crystals, our DFT code's and VASP's mean charges of an element differed by 0.01 e in the median, and by about 0.3 e at most, in perchlorates, where our DFT code's match a calculation with all the electrons."}, "notes": ["A Bader charge is not an oxidation state: in a salt it's usually smaller, and in an alloy it also counts how the atoms share the space.", "Our own script averages the atoms' charges, and gives any maximum of the density on a bond between two like atoms of a non-metal or metalloid to those atoms.", "The values leave out spin–orbit coupling.", "The remaining notes are on the crystal's structure and ground state.", "Nearly all the compounds of Cm from which the hull is built are copies of like elements' compounds, so a missing competing phase is likelier than usual.", "r²SCAN can choose the wrong magnetic order, or give one to a crystal that really has none."], "caution": "The crystal's structure or ground state is in some doubt; see the notes after the results.", "values": {"mean_charges_e": {"Ba": 1.52, "Mn": 1.16, "Cm": 1.85, "S": -1.28}, "mean_basin_volumes_Å3": {"Ba": 26.0, "Mn": 12.7, "Cm": 18.9, "S": 26.5}}, "structure": {"cell": {"a": 7.815, "c": 13.701}, "sites": [["Ba", "4a", 0, 0, 0.25], ["Mn", "4b", 0, 0.5, 0.25], ["Cm", "8h", 0.162, 0.662, 0], ["S", "4c", 0, 0, 0], ["S", "16l", 0.1519, 0.6519, 0.3678]], "relaxed_in": "r²SCAN", "starting_structure": "a guess, made by putting other elements into another crystal's structure, with its cell estimated from like compounds, by learned potentials and a fit to DFT's volumes"}, "ground_state": {"method": "r²SCAN", "program": "our DFT code", "energy_above_hull_meV_per_atom": 26, "magnetic_order": "antiferromagnetic"}, "notes_on_the_results": {"notes": ["The remaining notes are on the crystal's structure and ground state.", "In rougher runs, whose k-points may differ, another magnetic order lies only 2.8 meV per Mn or Cm atom above the one that is given, and has a gap in r²SCAN that is about 0.3 eV narrower.", "Without a U, the gap in r²SCAN of a compound with moments on an open d shell can be several times too narrow."]}, "run_times": {"this_property": ["Our DFT code, r²SCAN single point with Bader charges (18 atoms, 5×5×5 k-mesh, spin-polarised): 80 s on 16 vCPUs (Intel Xeon)."]}}